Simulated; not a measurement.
{"film": "amorphous In–Ga–Zn oxide (In:Ga:Zn = 5:1:6)", "defect": "an oxygen vacancy", "series": "Oxygen vacancies in amorphous In–Ga–Zn oxide (In:Ga:Zn = 5:1:6), from site to site", "method": "Plane-wave PAW DFT in our DFT code, at the one k-point (¼, ¼, ¼) and at the film's own fixed lattice. r²SCAN found the structures, with the middle of a smooth cutoff at 330 eV in the searches and then at 540 eV. HSE06, DD-PBE0 and HISS are single points at those structures, at 510 eV. DD-PBE0 has 1/ε∞ = 0.256 of exact exchange, by the film's calculated ε∞, and HISS is a double range-separated hybrid. An even number of electrons was relaxed without spin, and then tested for a lower magnetic state in r²SCAN, but in the hybrids only at saddles with a narrow gap. \"HSE06, relaxed\" is no single point, but has each structure converged again in HSE06. At each charge DFT relaxed starting structures about the site, and for a full shell that stayed there a learned potential proposed more. The lowest form at the site was taken, which needn't be the lowest in the cell. Where hops were searched, it then settled, step by step, into any lower minimum that it reaches with its electrons kept, either over less than 0.2 eV or, if that minimum is no hop away, by a way no higher than its lowest hop. Values are for the settled form unless they say otherwise. A vacancy lies at that O site of the perfect film which is left over when all O are matched to those by the least movement, so it can move while trapped electrons stay on some of the same metals. An ionised one often settles at another site, and its main level then includes that move. Annealing, which wasn't done, would let an ionised one find lower sites and the glass close up further about it, and so raise its levels. A hop moves an O or H by over 1.5 Å to another site, or changes what an H is bonded to. It keeps any trapped electrons at every minimum and saddle on its way, and in r²SCAN has a barrier back of at least 0.15 eV. Its barrier is r²SCAN's highest saddle over the start, with no zero-point energy or correction for images. Where it has several, those within 0.1 eV of that one were tested too, and some lower ones, as where its prefactor is large. Its rate adds the waiting time over any of them that lengthens the wait by a quarter or more in some method. An untested one may still be the slowest. A rate is along that one way, and counts no time in any minimum but the start. A hop's end may fall further. A single hop may be undone, so these aren't the activation energies of diffusion. Climbing-image nudged elastic bands (NEBs) ran towards the likeliest neighbouring minima. A saddle was sought at each hump, and any that converged was relaxed down both sides, until saddles, or NEBs with no hump, joined the two ends, or a few rounds had run. The lowest hops found are given, with each sort of end in turn. Rates are from harmonic transition-state theory with quantum modes and no thermal expansion, times Skodje and Truhlar's tunnelling factor for a parabolic barrier. A prefactor is one saddle's rate divided by exp(−barrier/kT), so it includes the zero-point energy, which the barrier leaves out. Every method's rate has r²SCAN's prefactor, in which any other mode within 15 cm⁻¹ of zero counts as 15. The modes are the whole cell's, at the lower cutoff. Structures and charges are r²SCAN's. In, Ga and Zn count as bonded to O within 2.65, 2.35 and 2.5 Å, and to H within 2.45, 2.2 and 2.25. A bond to O is broken or made if it passes that by 0.15 Å on both sides. Coordinates are in Å from the O, the vacant site, the H or the middle of two H.", "film's_making": "The film is modelled by 7 cubic, periodic and stoichiometric cells of 162 atoms, with no surface and no hydrogen of their own. A learned potential cooled each from a melt, at 10 K/ps from 1,900 to 700 K, at no pressure. 1 more of this film's cells was dropped for beginning to crystallise. r²SCAN relaxed the cells to zero pressure, though a cube keeps a shear stress of about 1 GPa, and aged them: it put a vacancy (neutral, and +2) or a proton at each O, or a hydride beside each metal atom, relaxed, undid that and relaxed again, and kept any form that was over 0.04 eV lower with no O–O or metal–metal bond. A wider search can still find lower ones. A sputtered or ALD film isn't made so, and its structure may differ.", "known_errors": "At 34 sites r²SCAN's search was repeated with twice the effort and another seed. Of their 50 lowest barriers, 37 stayed within 0.05 eV. The rest moved by a median of 24%, and three several-fold, mostly as the defect began in another form. At the full cutoff and with opposite finite differences, 12 hops' r²SCAN prefactors moved by 0.08 of a decade (root mean square; 20%), but the harmonic approximation itself wasn't tested. Converged again in cells eight times as large, in r²SCAN at the lower cutoff, 61 barriers moved by 0.10 eV (root mean square; 12% of their mean), and most where the defect rearranges the film widely. Nine more had saddles whose filled level lay over r²SCAN's conduction edge or within 0.3 eV of it, and at least four of those ionised. Even with their electrons kept at the defect, the nine fell by 25% on average (17% in HSE06 at those structures), and two by over 75%. At the same structures, 31 r²SCAN barriers differed in VASP by 0.05 eV (root mean square; 6%). Against the RPA at the same structures, 36 barriers of defects with H were on average 12% lower in r²SCAN, and 7 to 8% in HSE06 and DD-PBE0, while HISS's scattered by 12%. For 24 of bare vacancies, the root mean square difference was 5% in HSE06 and DD-PBE0, 10% in r²SCAN and 14% in HISS. ", "lab_check": "We found no measured barrier or rate that is known to be this defect's, so these values are unchecked. Models of films' anneals and transistors' drift that were built on like calculations have missed their tests against measurements.", "cell": {"atoms": "In30 Ga6 Zn36 O90", "side_Å": 12.76, "film's_density_g/cm³": 6.14}, "site": "cell 2, site 133 (In2Zn2), an O that was chosen at random, apart from its cell's others", "charges": [{"charge": "+2", "start": {"vacant_O_site_in_the_perfect_film,_which_isn't_the_chosen_one": {"its_metals_(and_how_many_O_each_has)": "Zn at 2.07 Å (4 O), Zn at 2.10 Å (5 O), In at 2.16 Å (6 O), In at 2.19 Å (5 O)", "Bader_charge_e": -1.3, "electron's_potential_energy_over_the_mean_at_O_eV": 0.67}}, "search": "36 relaxations at neighbouring places, 99 NEBs and 105 saddles, after pooling with another search in this cell", "hops": [{"hop": "the vacancy moves", "saddles_on_the_way": 4, "film's_change": {"furthest_move": "O by 1.98 Å", "move_over_0.5_Å": "6 O and 6 Zn", "bonds_broken": "3 In–O and 8 Zn–O", "bonds_made": "2 In–O, 1 Ga–O and 7 Zn–O"}, "saddle": {"its_unstable_mode_moves_most": "O", "moving_O's_metals": "Ga at 1.90 Å (5 O), In at 2.12 Å (6 O), Zn at 2.15 Å (5 O), Zn at 2.15 Å (5 O)", "atoms_within_3.5_Å_of_the_moving_O_xyz": "O 0.00 0.00 0.00; Ga -0.66 1.77 -0.18; In -0.16 -0.39 2.08; Zn -1.96 -0.58 -0.67; Zn 0.68 -0.11 -2.04; O -0.88 1.14 -1.99; O -0.55 1.84 1.84; O -2.06 -1.38 1.22; O 0.81 -2.12 -1.82; O 0.95 -2.29 1.77; Zn 1.19 -2.88 -0.11; O 1.86 0.00 2.92", "imaginary_wavenumber_cm⁻¹": 94}, "end": {"metals_about_the_emptied_site": "InGaZn2"}, "end_over_the_start_eV": {"r²SCAN": 0.32, "HSE06": 0.42, "DD-PBE0": 0.43, "HISS": 0.61, "HSE06, relaxed": 0.4}, "barrier_eV": {"r²SCAN": 0.64, "HSE06": 0.76, "DD-PBE0": 0.77, "HISS": 0.96, "HSE06, relaxed": 0.75}, "barrier's_range_across_methods": {"eV": 0.32, "percent_of_their_mean": 41}, "repeats": [{"method": "Exact exchange with RPA correlation in our DFT code, on r²SCAN's orbitals, with a screening cutoff of 200 eV and at the same k-point and structures. The program warns of so coarse a mesh, but in one InGaZnO₄ cell a 2×2×2 one moved a level and two barriers by under 0.01 eV (about 1% of a barrier).", "barrier_eV": 0.7}], "zero-point_change_eV": -0.07, "rates": {"100 °C": {"prefactor_THz": 22.0, "log10_of_the_rate_per_second": {"r²SCAN": 4.7, "HSE06": 3.1, "DD-PBE0": 3.0, "HISS": 0.4, "HSE06, relaxed": 3.2}, "range_in_decades": 4.3}, "250 °C": {"prefactor_THz": 16.0, "log10_of_the_rate_per_second": {"r²SCAN": 7.0, "HSE06": 5.9, "DD-PBE0": 5.8, "HISS": 4.0, "HSE06, relaxed": 6.0}, "range_in_decades": 3.0}, "400 °C": {"prefactor_THz": 14.0, "log10_of_the_rate_per_second": {"r²SCAN": 8.4, "HSE06": 7.5, "DD-PBE0": 7.4, "HISS": 6.0, "HSE06, relaxed": 7.5}, "range_in_decades": 2.4}}}, {"hop": "the vacancy moves", "saddles_on_the_way": 1, "film's_change": {"furthest_move": "O by 2.06 Å", "move_over_0.5_Å": "4 O", "bonds_broken": "2 In–O and 2 Zn–O", "bonds_made": "4 In–O and 2 Zn–O"}, "saddle": {"its_unstable_mode_moves_most": "O", "moving_O's_metals": "Zn at 1.84 Å (4 O), Zn at 1.94 Å (4 O), In at 2.13 Å (6 O)", "atoms_within_3.5_Å_of_the_moving_O_xyz": "O 0.00 0.00 0.00; Zn -0.18 -1.61 0.88; Zn -0.78 1.17 -1.33; In 2.01 0.72 0.07; O 1.18 1.78 -1.76; Zn 0.85 -1.51 -2.22; O 2.39 -1.07 -1.08; O -2.48 1.43 -0.42; O -0.65 -1.03 2.78; O -1.18 -1.68 -2.38; Zn -2.35 -1.94 -0.91; O 1.24 -2.88 0.98; O 2.66 -0.22 1.97; O 1.95 2.66 0.93", "imaginary_wavenumber_cm⁻¹": 80}, "end": {"metals_about_the_emptied_site": "In3Zn"}, "end_over_the_start_eV": {"r²SCAN": 1.17, "HSE06": 1.37, "DD-PBE0": 1.38, "HISS": 1.58, "HSE06, relaxed": 1.36}, "barrier_eV": {"r²SCAN": 1.39, "HSE06": 1.58, "DD-PBE0": 1.59, "HISS": 1.77}, "barrier's_range_across_methods": {"eV": 0.37, "percent_of_their_mean": 24}, "zero-point_change_eV": -0.07, "rates": {"100 °C": {"prefactor_THz": 410.0, "log10_of_the_rate_per_second": {"r²SCAN": -4.2, "HSE06": -6.7, "DD-PBE0": -6.8, "HISS": -9.2}, "range_in_decades": 5.0}, "250 °C": {"prefactor_THz": 340.0, "log10_of_the_rate_per_second": {"r²SCAN": 1.1, "HSE06": -0.7, "DD-PBE0": -0.8, "HISS": -2.5}, "range_in_decades": 3.6}, "400 °C": {"prefactor_THz": 310.0, "log10_of_the_rate_per_second": {"r²SCAN": 4.1, "HSE06": 2.7, "DD-PBE0": 2.6, "HISS": 1.3}, "range_in_decades": 2.8}}, "notes": ["At the saddle, a run in relaxed HSE06 failed."]}, {"hop": "the vacancy moves", "saddles_on_the_way": 5, "at_the_highest": "a rearrangement on the way", "film's_change": {"furthest_move": "O by 2.79 Å", "move_over_0.5_Å": "6 O, 1 Ga and 1 Zn", "bonds_broken": "3 In–O, 2 Ga–O and 3 Zn–O", "bonds_made": "2 In–O, 2 Ga–O and 5 Zn–O"}, "saddle": {"its_unstable_mode_moves_most": "O", "moving_O's_metals": "Ga at 1.75 Å (3 O), Zn at 1.93 Å (4 O), In at 2.18 Å (5 O)", "atoms_within_3.5_Å_of_the_moving_O_xyz": "O 0.00 0.00 0.00; Ga 0.91 1.02 1.09; Zn -0.10 -0.21 -1.92; In -1.19 -1.78 0.38; O -2.70 -0.55 -0.29; O -0.77 -2.08 -1.70; O 1.01 0.62 2.79; Zn 2.56 -1.64 0.40; In -2.69 1.42 0.54; O 2.11 2.21 0.48; O -0.61 -2.22 2.30; O -2.03 0.76 2.47; O 1.47 -0.25 -3.01; O -0.86 1.13 -3.10", "imaginary_wavenumber_cm⁻¹": 78}, "end": {"metals_about_the_emptied_site": "In2Ga"}, "end_over_the_start_eV": {"r²SCAN": 2.14, "HSE06": 2.2, "DD-PBE0": 2.21, "HISS": 2.32, "HSE06, relaxed": 2.18}, "barrier_eV": {"r²SCAN": 2.39, "HSE06": 2.43, "DD-PBE0": 2.43, "HISS": 2.42, "HSE06, relaxed": 2.42}, "barrier's_range_across_methods": {"eV": 0.04, "percent_of_their_mean": 1}, "zero-point_change_eV": 0.02, "other_saddles_that_slow_it": [{"over_r²SCAN's_highest_eV": {"r²SCAN": -0.03, "HSE06": 0.03, "DD-PBE0": 0.03, "HISS": 0.11}, "imaginary_wavenumber_cm⁻¹": 98, "zero-point_change_eV": -0.01, "prefactor_THz": {"100 °C": 21.0, "250 °C": 23.0, "400 °C": 24.0}}], "rates": {"100 °C": {"prefactor_THz": 5.4, "log10_of_the_rate_per_second": {"r²SCAN": -19.6, "HSE06": -20.3, "DD-PBE0": -20.3, "HISS": -20.9, "HSE06, relaxed": -20.1}, "range_in_decades": 1.3}, "250 °C": {"prefactor_THz": 6.6, "log10_of_the_rate_per_second": {"r²SCAN": -10.3, "HSE06": -10.8, "DD-PBE0": -10.8, "HISS": -11.1, "HSE06, relaxed": -10.7}, "range_in_decades": 0.8}, "400 °C": {"prefactor_THz": 7.2, "log10_of_the_rate_per_second": {"r²SCAN": -5.1, "HSE06": -5.5, "DD-PBE0": -5.5, "HISS": -5.7, "HSE06, relaxed": -5.4}, "range_in_decades": 0.6}}, "notes": ["Its rates count the other saddle given too, while the barrier and the prefactor beside them are those of r²SCAN's highest alone. A height over it is from single points at both saddles, as the search left them, with spin tested only at a narrow gap. Relaxed HSE06 takes HSE06's."]}]}, {"charge": "0", "start": {"vacant_O_site_in_the_perfect_film": {"its_metals_(and_how_many_O_each_has)": "Zn at 1.94 Å (4 O), Zn at 2.02 Å (4 O), In at 2.08 Å (4 O), In at 2.16 Å (5 O)", "Bader_charge_e": -1.28, "electron's_potential_energy_over_the_mean_at_O_eV": -0.6}, "trapped_electrons": {"of_the_highest_filled_level": "Zn with 3 O has 12% (and gains 0.32 e), In with 3 O has 11% (and gains 0.46 e), In with 4 O has 8% (and gains 0.38 e)", "closest_of_those_metals": "Zn–In at 2.69 Å, against 3.08 in the perfect film"}}, "search": "13 relaxations at neighbouring places, 14 NEBs and 11 saddles", "ionising": "It can give electrons to the conduction band. In r²SCAN the lowest such way found has its top 0.45 eV over the start. That is only an upper bound, and has no rate, since the band lies well over its true edge at this k-point. That way is lower than any hop that was found at this charge, so in r²SCAN it would probably ionise first.", "hops": [{"hop": "the vacancy moves", "saddles_on_the_way": 2, "film's_change": {"furthest_move": "O by 3.11 Å", "move_over_0.5_Å": "1 O, 2 Zn and 1 In", "bonds_broken": "2 In–O and 2 Zn–O", "bonds_made": "1 In–O and 3 Zn–O"}, "saddle": {"its_unstable_mode_moves_most": "O", "moving_O's_metals": "Zn at 1.96 Å (4 O), In at 2.09 Å (4 O), In at 2.36 Å (6 O)", "atoms_within_3.5_Å_of_the_moving_O_xyz": "O 0.00 0.00 0.00; Zn 0.90 1.46 0.96; In -1.30 -1.24 1.05; In 1.81 0.17 -1.51; Zn 1.57 -1.74 1.31; Zn 0.28 -2.39 -1.36; O 0.15 -0.83 -2.64; O 2.00 -1.81 -0.62; O 0.33 2.96 -0.16; O 2.58 1.52 -0.10; O -1.32 -2.89 -0.21; In 0.24 -0.19 3.17; O -1.32 1.16 2.72", "imaginary_wavenumber_cm⁻¹": 99}, "end": {"trapped_electrons": {"of_the_highest_filled_level": "In with 3 O has 22% (and gains 0.78 e), In with 5 O has 6% (and gains 0.22 e), In with 5 O has 6% (and gains 0.20 e)", "closest_of_those_metals": "In–In at 3.16 Å, against 3.58 in the perfect film"}, "metals_about_the_emptied_site": "In3Zn"}, "end_over_the_start_eV": {"r²SCAN": -0.13, "HSE06": -0.1, "DD-PBE0": -0.09, "HISS": -0.04, "HSE06, relaxed": -0.09}, "barrier_eV": {"r²SCAN": 2.19, "HSE06": 2.37, "DD-PBE0": 2.41, "HISS": 2.7, "HSE06, relaxed": 2.34}, "barrier's_range_across_methods": {"eV": 0.51, "percent_of_their_mean": 21}, "zero-point_change_eV": -0.06, "rates": {"100 °C": {"prefactor_THz": 610.0, "log10_of_the_rate_per_second": {"HSE06": -17.3, "DD-PBE0": -17.8, "HISS": -21.7, "HSE06, relaxed": -16.8}, "range_in_decades": 4.9}, "250 °C": {"prefactor_THz": 540.0, "log10_of_the_rate_per_second": {"HSE06": -8.1, "DD-PBE0": -8.5, "HISS": -11.3, "HSE06, relaxed": -7.8}, "range_in_decades": 3.5}, "400 °C": {"prefactor_THz": 510.0, "log10_of_the_rate_per_second": {"HSE06": -3.1, "DD-PBE0": -3.3, "HISS": -5.5, "HSE06, relaxed": -2.8}, "range_in_decades": 2.7}}, "notes": ["At the saddle, in r²SCAN, the highest filled level lies over the conduction edge or within 0.3 eV of it, so in a larger cell the band may take its electrons."]}]}], "note_on_the_runs": "A run of rough relaxations has up to four, with the time of all and the steps of the longest.", "run_times": ["rough r²SCAN relaxations of a search, in our DFT code, 16 runs (161 atoms): 119 to 490 s each on 8 vCPUs (AMD EPYC).", "rough r²SCAN bands, with their saddles and descents, in our DFT code, 113 runs (161 atoms): 76 to 1,809 s each on 8 vCPUs (AMD EPYC, Intel Xeon).", "a rough r²SCAN saddle and its descents, in our DFT code (161 atoms): 457 s on 4 vCPUs (Intel Xeon).", "r²SCAN saddle search and single point, in our DFT code, 5 runs (161 atoms): 176 to 487 s each on 8 vCPUs (AMD EPYC, Intel Xeon).", "single points in HSE06, DD-PBE0, HISS, with the search for lower states, in our DFT code (161 atoms): 45 s on one H100.", "HSE06 saddle search and single point, in our DFT code (161 atoms): 34 s on one H100.", "r²SCAN relaxation and single point, in our DFT code, 4 runs (161 atoms): 127 to 204 s each on 8 vCPUs (AMD EPYC).", "single points in HSE06, DD-PBE0, HISS, with the search for lower states, in our DFT code, 7 runs (161 atoms): 36 to 88 s each on one H200.", "HSE06 relaxation and single point, in our DFT code, 4 runs (161 atoms): 19 to 20 s each on one H200.", "the whole cell's rough r²SCAN force constants, by finite differences, in our DFT code, 5 runs (161 atoms): 154 to 168 s each on one H200.", "the whole cell's rough r²SCAN force constants, by finite differences, in our DFT code, 2 runs (161 atoms): 210 to 264 s each on one H100.", "HSE06 saddle search and single point, in our DFT code, 2 runs (161 atoms): 30 to 31 s each on one H200.", "single point with r²SCAN, then the RPA, in our DFT code, 2 runs (161 atoms): 81 to 82 s each on one H200.", "single point with r²SCAN, then the RPA, in our DFT code (161 atoms): 89 s on one H100.", "single points in r²SCAN, HSE06, DD-PBE0, HISS, with the search for lower states, in our DFT code, 2 runs (161 atoms): 42 to 44 s each on one H100."]}